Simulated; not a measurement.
{"series": "Adsorption of O2 on monoclinic HfO₂(-111)", "what_changes": "how the surface is ended", "about": "These values are gathered from the members' own records, and the series may have further members that aren't given here. A pair of members is compared in the methods that have both. The methods disagree on it if two put it in opposite orders, each by more than any stated margin, and it's otherwise too close to tell if one is within that margin. Signs are counted likewise. A percentage is null where the mean size is within the margin. Agreement between methods doesn't show that they're right.", "quantities": [{"quantity": "adsorption energy, in eV", "methods_and_checks": ["Plane-wave PAW DFT, with one adsorbate in a periodic slab's cell. A learned potential proposed the poses, r²SCAN+rVV10 relaxed the best, and the other functionals took its lowest structure, which they relaxed again on metals and left as it was elsewhere, so another form may be lower in them. Each value is for the lowest structure found in which the adsorbate stays whole, counted from the clean slab and the free adsorbate, and is negative for binding. A member that reacted in every start, or in effect in its lowest structure, is missing. Reactions weren't searched for and no barrier was calculated, so a member with no remark on a lower product may be only metastable too. Members can also differ in their cell, as each one's coverage shows, and unlike surfaces in their slab's thickness and in how fully they're ended."], "members": [{"member": "bare monoclinic HfO₂(-111)", "note": "0.8 per nm²; O bonded to the surface's Hf at 2.58 Å; its class is unchecked against measurements", "r²SCAN+rVV10": -0.3, "rev-vdW-DF2": -0.21, "RPBE-D3": -0.09, "HSE06-D3": -0.19, "ωB97M-V": -0.26}, {"member": "chlorinated monoclinic HfO₂(-111), with 2.3 terminal Cl and 6.9 bridging Cl per nm²", "note": "0.8 per nm²; no bond to the surface; its class is unchecked against measurements", "r²SCAN+rVV10": -0.13, "rev-vdW-DF2": -0.1, "RPBE-D3": -0.1, "HSE06-D3": -0.11, "ωB97M-V": -0.13}, {"member": "fluorinated monoclinic HfO₂(-111), with 18.3 F per nm²", "note": "0.8 per nm²; no bond to the surface; counted from a metastable form of the clean slab; its class is unchecked against measurements", "r²SCAN+rVV10": -0.18, "rev-vdW-DF2": -0.1, "RPBE-D3": -0.05, "HSE06-D3": -0.11, "ωB97M-V": -0.17}, {"member": "hydroxylated monoclinic HfO₂(-111), with 2.3 terminal OH and 2.3 bridging OH per nm²", "note": "0.8 per nm²; O bonded to the surface's Hf at 2.65 Å; its class is unchecked against measurements", "r²SCAN+rVV10": -0.3, "rev-vdW-DF2": -0.2, "RPBE-D3": -0.1, "HSE06-D3": -0.2, "ωB97M-V": -0.28}, {"member": "hydroxylated monoclinic HfO₂(-111), with 2.3 terminal OH, 2.3 bridging OH and 2.3 H₂O per nm²", "note": "0.8 per nm²; O partly bonded to the surface's Hf at 2.82 Å; its class is unchecked against measurements", "r²SCAN+rVV10": -0.24, "rev-vdW-DF2": -0.16, "RPBE-D3": -0.09, "HSE06-D3": -0.16, "ωB97M-V": -0.21}], "agreement": {"margin": 0.05, "all methods": {"on_each_member's_sign": {"agree": 4, "disagree": 0, "too_close_to_tell": 1}, "on_each_pair's_order": {"agree": 0, "disagree": 0, "too_close_to_tell": 10}}, "rev-vdW-DF2 against r²SCAN+rVV10": {"on_each_member's_sign": {"agree": 5, "disagree": 0}, "on_each_pair's_order": {"agree": 6, "disagree": 0, "too_close_to_tell": 4}, "mean_difference": 0.076, "mean_absolute_difference_as_percent_of_the_mean_size": 33.0, "mean_absolute_difference_in_changes_between_members_as_percent_of_their_mean_size": 32.6}, "RPBE-D3 against r²SCAN+rVV10": {"on_each_member's_sign": {"agree": 4, "disagree": 0, "too_close_to_tell": 1}, "on_each_pair's_order": {"agree": 0, "disagree": 0, "too_close_to_tell": 10}, "mean_difference": 0.144, "mean_absolute_difference_as_percent_of_the_mean_size": 62.6, "mean_absolute_difference_in_changes_between_members_as_percent_of_their_mean_size": 93.5}, "HSE06-D3 against r²SCAN+rVV10": {"on_each_member's_sign": {"agree": 5, "disagree": 0}, "on_each_pair's_order": {"agree": 4, "disagree": 0, "too_close_to_tell": 6}, "mean_difference": 0.076, "mean_absolute_difference_as_percent_of_the_mean_size": 33.0, "mean_absolute_difference_in_changes_between_members_as_percent_of_their_mean_size": 45.7}, "ωB97M-V against r²SCAN+rVV10": {"on_each_member's_sign": {"agree": 5, "disagree": 0}, "on_each_pair's_order": {"agree": 6, "disagree": 0, "too_close_to_tell": 4}, "mean_difference": 0.02, "mean_absolute_difference_as_percent_of_the_mean_size": 8.7, "mean_absolute_difference_in_changes_between_members_as_percent_of_their_mean_size": 21.7}}}]}